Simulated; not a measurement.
{"material": "I4/mcm Ir₃Si(101) on P4/ncc Sr₃SiO₅(110)", "family": "metals on semiconductors and insulators", "design": {"substrate": "Sr3SiO5", "film": "Ir3Si", "fit": 1}, "method": "One abrupt interface between two stoichiometric slabs in vacuum, at 0 K, with the film strained to the substrate. Indices are on the axes of each space group's standard setting. Each crystal was relaxed beforehand in r²SCAN+rVV10 in VASP. The learned potential PET-MAD ranked its faces and endings, and with D3 chose the arrangement, and but for magnetic metals and some other magnets set the film's thinning and inner displacements and each slab's far face, which DFT holds as they are. r²SCAN+rVV10 in our DFT code (PAW, 480 eV, dipole correction) relaxed up to 6 Å on each side of the interface, and the same atoms of each slab alone, for up to three pairs of endings. The values are those of the pair with the highest work of separation less the cost of its two cuts, which is the potential's less what the bare slabs gain in DFT. Band edges are those of the unstrained bulk crystals in HSE06, plus any spin–orbit shift from r²SCAN in VASP, lined up by the atoms' potentials in each slab's middle, and followed to the interface along any field there.", "check_against_measurements": {"summary": "The barriers were compared with published measurements on 249 pairs, whatever face was measured and with a pair's two barriers related by its measured gap, and were 0.45 eV off for electrons and 0.53 for holes (root mean square), with the largest misses on wide gaps. Their differences between two substrates under one metal beat predicting none, though for electrons only narrowly without the gaps of over 5 eV, but those between two metals on one substrate didn't: they were 0.44 eV off against 0.38, though 70% of those measured at 0.2 eV or more had the right sign. The works were compared with those of 62 pairs, mostly from liquid drops on ceramics or glass and then raised by 28% (the median by which the solid metals' calculated surface energies exceed their liquids' measured surface tensions), and were 0.76 J/m² too high on average, most of all on nitrides, SiC and diamond, and their differences were worse than predicting none (1.04 against 0.54 J/m²). The dipole is unchecked. Where two metals' barriers were calculated to differ by 0.65 eV or more, the measured difference was typically a third of that, so a ranking of metals is the calculation's, and may not hold in real contacts. The 25 electron barriers that were calculated at 0.6 eV or less, with 1.5 eV or more for holes, were 0.5 eV too low on average. About a fifth of the library was added after this comparison: most of its magnets, ordered alloys and semimetals, every crystal of over 24 atoms, and those with Pr, Nd or a noble gas. Eleven electron barriers with those metals, seven of them Cr's, were then 0.77 eV off, or 0.43 without Cr on BN, which was 2.2 eV too low. Three more were stopped unfinished.", "properties": {"electron barrier": {"bar": "missed, with an error in a change of substrate of 0.63 eV, against a bar of 0.40 and 1.31 for predicting no change", "least_change_taken_as_resolved": "0.65 eV"}, "hole barrier": {"bar": "missed, with an error in a change of substrate of 0.80 eV, against a bar of 0.40 and 1.71 for predicting no change", "least_change_taken_as_resolved": "0.8 eV"}}, "failed": {"a barrier's change between two metals on one substrate": "an error of 0.44 eV, against a bar of 0.40 and 0.38 for predicting no change", "work of separation": "an error in a change of 1.04 J/m², against a bar of 0.45 and 0.54 for predicting no change"}}, "known_limit": "Against measurements of liquid metals on crystals with a gap, this method's works of separation did worse than predicting no change. They are those of ideal, clean faces, and can be many times the measured ones, above all on diamond, SiC and nitrides.", "warnings": ["Only those faces of Sr₃SiO₅ that have small cells were tried, so it may have one of lower energy.", "Nothing tests how far the two crystals would react in time, or whether this interface could be grown. Other faces, endings or oxygen contents can give very different values."], "caution": "Some of these results are doubtful; see the notes after them.", "substrate": {"formula": "Sr3SiO5", "space_group": "P4/ncc", "lattice_lengths_A": [6.902, 6.902, 10.787], "face": "(110)", "cells_in_the_ending": 1, "outer_planes_before_relaxing": "Sr₂O₂, Sr₂ at 0.6 Å, O₄ at 1.2 Å, Sr₄Si₄O₄ at 2.4 Å (the cut goes through a plane of Sr₄O₄, and leaves it partly filled, with Sr₂O₂)", "on_the_relaxed_bare_face": "each element's outermost atom lies at a depth of 0.0 Å for O, 0.2 Å for Sr and 2.3 Å for Si", "hse06_gap_eV": 5.61, "r2scan_rvv10_gap_without_spin_orbit_coupling_eV": 4.64, "spin_orbit_coupling_included": true, "bare_ionisation_energy_eV": 4.77, "bare_electron_affinity_eV": -0.84}, "film": {"formula": "Ir3Si", "space_group": "I4/mcm", "lattice_lengths_A": [5.228, 5.228, 7.962], "face": "(101)", "cells_in_the_ending": 1, "outer_planes_before_relaxing": "Ir₂Si, Ir at 0.6 Å, Ir₂Si at 2.4 Å, Ir at 2.8 Å", "on_the_relaxed_bare_face": "each element's outermost atom lies at a depth of 0.0 Å for Ir and 0.1 Å for Si", "note": "The lattice lengths are the unstrained crystal's, and the bare levels the strained film's.", "bare_work_function_eV": 5.1}, "fit": "4 cells of Ir₃Si(101) on 1 of Sr₃SiO₅(110), with [10-1] along [1-10], in 105.3 Å² and 240 atoms; the film is strained by +3.2% and +2.5% in the plane and −2.6% along its normal", "values": {"electron_barrier_eV": 3.45, "hole_barrier_eV": 2.16, "work_of_separation_J_per_m2": 1.31, "shortest_distance_across_A": 1.67, "interface_dipole_eV": 2.49}, "standard_errors": {"electron_barrier_eV": 0.32, "hole_barrier_eV": 0.32, "interface_dipole_eV": 0.09, "shortest_distance_across_A": 0.01}, "definitions": {"electron_barrier_eV": "The substrate's conduction edge less the Fermi level.", "hole_barrier_eV": "The Fermi level less the substrate's valence edge.", "work_of_separation_J_per_m2": "The energy to part the interface into two relaxed slabs, with the film still strained.", "shortest_distance_across_A": "The shortest distance between an atom of the substrate and one of the film.", "interface_dipole_eV": "How far joining raises the film's levels against the substrate's, from where a common vacuum level puts them.", "standard_errors": "Rough allowances for tied endings, a field in a slab, charge in r²SCAN's bands or a semimetal's gap on the k-mesh. They aren't statistical, and leave out the method's own error."}, "search": ["the learned potential PET-MAD, with D3's dispersion, relaxed 48 placings of 2 pairs of endings, and has a work of separation of 1.35 J/m² for this one", "Sr₃SiO₅ ends, before relaxing and in one cell of its face, in Sr₂O₂, Sr₂ at 0.6 Å, O₄ at 1.2 Å, Sr₄Si₄O₄ at 2.4 Å (the cut goes through a plane of Sr₄O₄, and leaves it partly filled, with Sr₂O₂)", "Ir₃Si ends, before relaxing and in one cell of its face, in Ir₂Si, Ir at 0.6 Å, Ir₂Si at 2.4 Å, Ir at 2.8 Å"], "other_endings": ["in the same DFT with Sr₃SiO₅ ending in Sr, Sr₂O₂ at 0.6 Å, Sr at 1.3 Å, O₄ at 1.8 Å (the cut goes through a plane of Sr₂, and leaves it partly filled, with Sr), which ranks 0.02 J/m² behind: electron barrier 4.10 eV, hole barrier 1.52 eV, dipole +2.67 eV and work of separation 1.30 J/m², with a bare ionisation energy of 3.95 eV for Sr₃SiO₅ and Si–O nearest across (its joined cell's furthest atom, of Si, moved 0.67 Å; less sure, for states deep in a bare slab's gap)", "another pair of endings ties with the first, in this ranking or in the potential's alone, so its values could have come first"], "bonding": "shortest distance across 1.67 Å (Si–O, the film's atom first); contacts within 1.17 times their covalent radii and 0.7 Å of both atoms' shortest: Si–O 1.9 per nm² at 1.67–1.68 Å, Ir–Sr 7.6 per nm² at 2.87–3.78 Å", "structure": {"cell_A": [[9.762, 0.0, 0.0], [0.0, 10.787, 0.0], [0.0, 0.0, 46.08]], "symbols": "Sr Sr O O Sr Sr O O O O O O O O Sr Sr Sr Sr Si Si Si Si O O O O O O O O Sr Sr Sr Sr Sr Sr O O O O Sr Sr O O O O O O O O Sr Sr Sr Sr Si Si Si Si O O O O O O O O Sr Sr Sr Sr Sr Sr O O O O Sr Sr O O O O O O O O Sr Sr Sr Sr Si Si Si Si O O O O O O O O Sr Sr Sr Sr Sr Sr O O O O Sr Sr O O O O O O O O Sr Sr Sr Sr Si Si Si Si O O O O O O O O Sr Sr Sr Sr O O Ir Ir Si Ir Ir Ir Si Ir Ir Ir Si Ir Ir Ir Si Ir Ir Ir Si Ir Ir Ir Si Ir Ir Ir Si Ir Ir Ir Si Ir Ir Ir Si Ir Ir Ir Si Ir Ir Ir Si Ir Ir Ir Si Ir Ir Ir Si Ir Ir Ir Si Ir Ir Ir Si Ir Ir Ir Si Ir Ir Ir Si Ir Ir Ir Si Ir Ir Ir Si Ir Ir Ir Si Ir Ir Ir Si Ir Ir Ir Si Ir Ir Ir Si Ir Ir Ir Si Ir", "substrate_atoms": 144, "positions_from_the_learned_potential_A": [[7.37, 10.73, 7.1], [7.28, 5.26, 7.11], [6.82, 2.92, 6.93], [7.82, 8.4, 6.92], [4.75, 2.41, 7.43], [0.11, 7.84, 7.43], [9.66, 4.8, 7.75], [5.17, 6.29, 7.93], [4.97, 10.26, 7.73], [9.49, 0.91, 7.95], [3.81, 4.11, 8.96], [8.55, 6.54, 9.32], [6.09, 1.14, 9.36], [1.08, 9.51, 8.98], [1.77, 2.73, 9.31], [3.11, 8.11, 9.31], [7.97, 2.67, 9.17], [6.67, 8.08, 9.13], [4.85, 0.07, 9.23], [9.75, 10.72, 9.21], [0.02, 5.46, 9.22], [4.9, 5.32, 9.2], [1.35, 6.38, 9.45], [6.3, 4.52, 9.55], [8.35, 9.92, 9.56], [3.52, 1.0, 9.47], [4.49, 6.31, 10.45], [9.68, 4.29, 10.36], [0.39, 0.93, 10.46], [4.95, 9.66, 10.33], [9.72, 8.13, 11.02], [4.92, 2.74, 11.02], [2.45, 0.07, 11.68], [7.27, 10.76, 11.65], [7.37, 5.36, 11.65], [2.43, 5.47, 11.67], [2.43, 2.98, 11.65], [7.24, 7.84, 11.69], [7.4, 2.45, 11.69], [2.45, 8.37, 11.65], [0.0, 2.7, 12.29], [4.88, 8.09, 12.29], [5.13, 4.4, 12.82], [0.25, 6.39, 12.82], [9.51, 9.79, 12.82], [4.63, 0.99, 12.82], [8.49, 4.4, 13.85], [3.61, 6.39, 13.85], [1.27, 0.99, 13.85], [6.15, 9.79, 13.85], [6.69, 2.7, 14.1], [7.95, 8.09, 14.1], [3.07, 2.7, 14.1], [1.81, 8.09, 14.1], [0.0, 0.0, 14.1], [4.88, 0.0, 14.1], [4.88, 5.39, 14.1], [0.0, 5.39, 14.1], [6.15, 6.39, 14.34], [1.27, 4.4, 14.34], [3.61, 9.79, 14.34], [8.49, 0.99, 14.34], [9.51, 6.39, 15.37], [4.63, 4.4, 15.37], [5.13, 0.99, 15.37], [0.25, 9.79, 15.37], [4.88, 8.09, 15.9], [0.0, 2.7, 15.9], [7.32, 0.08, 16.54], [2.44, 10.71, 16.54], [2.44, 5.32, 16.54], [7.32, 5.47, 16.54], [7.32, 2.98, 16.54], [2.44, 7.81, 16.54], [2.44, 2.42, 16.54], [7.32, 8.37, 16.54], [4.88, 2.7, 17.17], [0.0, 8.09, 17.17], [0.25, 4.4, 17.7], [5.13, 6.39, 17.7], [4.63, 9.79, 17.7], [9.51, 0.99, 17.7], [3.61, 4.4, 18.73], [8.49, 6.39, 18.73], [6.15, 0.99, 18.73], [1.27, 9.79, 18.73], [1.81, 2.7, 18.98], [3.07, 8.09, 18.98], [7.95, 2.7, 18.98], [6.69, 8.09, 18.98], [4.88, 0.0, 18.98], [0.0, 0.0, 18.98], [0.0, 5.39, 18.98], [4.88, 5.39, 18.98], [1.27, 6.39, 19.22], [6.15, 4.4, 19.22], [8.49, 9.79, 19.22], [3.61, 0.99, 19.22], [4.63, 6.39, 20.25], [9.51, 4.4, 20.25], [0.25, 0.99, 20.25], [5.13, 9.79, 20.25], [9.74, 8.12, 20.78], [4.91, 2.71, 20.76], [2.48, 0.05, 21.38], [7.29, 10.72, 21.44], [7.35, 5.35, 21.46], [2.4, 5.46, 21.41], [2.51, 2.97, 21.39], [7.33, 7.86, 21.45], [7.31, 2.44, 21.45], [2.38, 8.35, 21.42], [0.0, 2.68, 22.07], [4.88, 8.08, 22.06], [5.17, 4.43, 22.56], [0.07, 6.37, 22.53], [9.43, 9.87, 22.59], [4.79, 0.88, 22.46], [8.41, 4.4, 23.73], [3.54, 6.36, 23.64], [1.41, 0.94, 23.55], [6.23, 9.78, 23.76], [6.59, 2.64, 23.85], [8.05, 8.09, 23.91], [3.15, 2.72, 23.79], [1.7, 8.12, 23.84], [0.02, 0.08, 23.85], [4.9, 10.73, 23.81], [4.91, 5.43, 23.83], [9.73, 5.36, 23.82], [6.07, 6.57, 23.97], [1.21, 4.28, 23.88], [3.69, 9.62, 23.95], [8.65, 1.25, 24.05], [0.11, 6.35, 25.1], [4.65, 4.44, 25.08], [4.75, 1.03, 24.99], [0.31, 9.87, 25.08], [4.98, 8.08, 25.62], [9.52, 2.92, 25.71], [2.52, 0.08, 25.82], [2.46, 5.38, 25.81], [2.6, 7.97, 26.32], [2.15, 2.66, 26.31], [1.62, 8.79, 39.16], [4.4, 7.84, 39.0], [4.41, 4.93, 39.11], [2.2, 6.09, 38.8], [3.3, 4.07, 37.15], [1.02, 7.79, 36.86], [1.0, 4.91, 37.06], [3.6, 6.75, 36.61], [4.85, 3.31, 35.14], [2.53, 5.0, 34.75], [2.51, 7.89, 34.79], [5.1, 6.06, 34.49], [1.37, 6.76, 32.98], [3.94, 7.81, 32.7], [3.95, 4.91, 32.69], [1.62, 9.48, 32.32], [2.88, 6.06, 30.88], [0.54, 7.7, 30.6], [0.51, 5.24, 30.52], [3.12, 8.66, 30.24], [4.33, 6.72, 28.7], [1.96, 5.0, 28.59], [2.11, 7.96, 27.92], [4.83, 4.03, 28.27], [6.5, 6.1, 39.16], [9.28, 5.15, 39.0], [9.29, 2.23, 39.11], [7.08, 3.39, 38.8], [8.18, 1.38, 37.15], [5.9, 5.1, 36.86], [5.88, 2.21, 37.06], [8.48, 4.05, 36.61], [9.73, 0.62, 35.14], [7.41, 2.31, 34.75], [7.39, 5.2, 34.79], [0.21, 3.36, 34.49], [6.25, 4.07, 32.98], [8.81, 5.11, 32.7], [8.84, 2.25, 32.66], [6.49, 6.8, 32.33], [7.72, 3.38, 30.84], [5.44, 4.99, 30.61], [5.44, 2.52, 30.42], [7.99, 6.06, 30.29], [9.13, 4.08, 28.68], [6.91, 2.28, 28.43], [6.92, 5.24, 28.31], [9.7, 1.3, 28.34], [1.62, 3.4, 39.16], [4.4, 2.45, 39.0], [4.41, 10.32, 39.11], [2.2, 0.69, 38.8], [3.3, 9.47, 37.15], [1.02, 2.4, 36.86], [1.0, 10.3, 37.06], [3.6, 1.35, 36.61], [4.85, 8.71, 35.14], [2.53, 10.4, 34.75], [2.51, 2.5, 34.79], [5.1, 0.66, 34.49], [1.37, 1.37, 32.98], [3.93, 2.42, 32.7], [3.95, 10.3, 32.69], [1.62, 4.09, 32.33], [2.88, 0.68, 30.87], [0.54, 2.34, 30.61], [0.51, 10.63, 30.53], [3.13, 3.3, 30.24], [4.27, 1.34, 28.67], [1.97, 10.38, 28.59], [2.07, 2.54, 27.98], [4.84, 9.44, 28.34], [6.5, 0.7, 39.16], [9.28, 10.54, 39.0], [9.29, 7.63, 39.11], [7.08, 8.78, 38.8], [8.18, 6.77, 37.15], [5.9, 10.49, 36.86], [5.88, 7.61, 37.06], [8.48, 9.44, 36.61], [9.73, 6.01, 35.14], [7.41, 7.7, 34.75], [7.39, 10.59, 34.79], [0.21, 8.75, 34.49], [6.25, 9.46, 32.98], [8.82, 10.52, 32.71], [8.84, 7.63, 32.67], [6.49, 1.42, 32.34], [7.74, 8.78, 30.85], [5.43, 10.44, 30.65], [5.46, 7.94, 30.44], [7.98, 0.66, 30.31], [9.14, 9.44, 28.68], [6.94, 7.69, 28.42], [6.93, 10.61, 28.31], [9.73, 6.8, 28.27]], "relaxed_positions_A": [[7.37, 10.73, 7.1], [7.28, 5.26, 7.11], [6.82, 2.92, 6.93], [7.82, 8.4, 6.92], [4.75, 2.41, 7.43], [0.11, 7.84, 7.43], [9.66, 4.8, 7.75], [5.17, 6.29, 7.93], [4.97, 10.26, 7.73], [9.49, 0.91, 7.95], [3.81, 4.11, 8.96], [8.55, 6.54, 9.32], [6.09, 1.14, 9.36], [1.08, 9.51, 8.98], [1.77, 2.73, 9.31], [3.11, 8.11, 9.31], [7.97, 2.67, 9.17], [6.67, 8.08, 9.13], [4.85, 0.07, 9.23], [9.75, 10.72, 9.21], [0.02, 5.46, 9.22], [4.9, 5.32, 9.2], [1.35, 6.38, 9.45], [6.3, 4.52, 9.55], [8.35, 9.92, 9.56], [3.52, 1.0, 9.47], [4.49, 6.31, 10.45], [9.68, 4.29, 10.36], [0.39, 0.93, 10.46], [4.95, 9.66, 10.33], [9.72, 8.13, 11.02], [4.92, 2.74, 11.02], [2.45, 0.07, 11.68], [7.27, 10.76, 11.65], [7.37, 5.36, 11.65], [2.43, 5.47, 11.67], [2.43, 2.98, 11.65], [7.24, 7.84, 11.69], [7.4, 2.45, 11.69], [2.45, 8.37, 11.65], [0.0, 2.7, 12.29], [4.88, 8.09, 12.29], [5.13, 4.4, 12.82], [0.25, 6.39, 12.82], [9.51, 9.79, 12.82], [4.63, 0.99, 12.82], [8.49, 4.4, 13.85], [3.61, 6.39, 13.85], [1.27, 0.99, 13.85], [6.15, 9.79, 13.85], [6.69, 2.7, 14.1], [7.95, 8.09, 14.1], [3.07, 2.7, 14.1], [1.81, 8.09, 14.1], [0.0, 0.0, 14.1], [4.88, 0.0, 14.1], [4.88, 5.39, 14.1], [0.0, 5.39, 14.1], [6.15, 6.39, 14.34], [1.27, 4.4, 14.34], [3.61, 9.79, 14.34], [8.49, 0.99, 14.34], [9.51, 6.39, 15.37], [4.63, 4.4, 15.37], [5.13, 0.99, 15.37], [0.25, 9.79, 15.37], [4.88, 8.09, 15.9], [0.0, 2.7, 15.9], [7.32, 0.08, 16.54], [2.44, 10.71, 16.54], [2.44, 5.32, 16.54], [7.32, 5.47, 16.54], [7.32, 2.98, 16.54], [2.44, 7.81, 16.54], [2.44, 2.42, 16.54], [7.32, 8.37, 16.54], [4.88, 2.7, 17.17], [0.0, 8.09, 17.17], [0.25, 4.4, 17.7], [5.13, 6.39, 17.7], [4.63, 9.79, 17.7], [9.51, 0.99, 17.7], [3.61, 4.4, 18.73], [8.49, 6.39, 18.73], [6.15, 0.99, 18.73], [1.27, 9.79, 18.73], [1.81, 2.7, 18.98], [3.07, 8.09, 18.98], [7.95, 2.7, 18.98], [6.69, 8.09, 18.98], [4.88, 0.0, 18.98], [0.0, 0.0, 18.98], [0.0, 5.39, 18.98], [4.88, 5.39, 18.98], [1.27, 6.39, 19.22], [6.15, 4.4, 19.22], [8.49, 9.79, 19.22], [3.61, 0.99, 19.22], [4.63, 6.39, 20.25], [9.51, 4.4, 20.25], [0.25, 0.99, 20.25], [5.13, 9.79, 20.25], [9.74, 8.12, 20.77], [4.9, 2.7, 20.74], [2.47, 0.05, 21.38], [7.29, 10.71, 21.43], [7.34, 5.35, 21.45], [2.4, 5.47, 21.4], [2.5, 2.97, 21.39], [7.34, 7.87, 21.45], [7.3, 2.44, 21.45], [2.39, 8.34, 21.42], [0.0, 2.68, 22.06], [4.88, 8.08, 22.06], [5.16, 4.42, 22.57], [0.08, 6.37, 22.53], [9.45, 9.87, 22.6], [4.76, 0.88, 22.47], [8.41, 4.4, 23.72], [3.54, 6.35, 23.65], [1.42, 0.96, 23.56], [6.22, 9.79, 23.75], [6.58, 2.63, 23.84], [8.06, 8.1, 23.89], [3.15, 2.73, 23.76], [1.71, 8.13, 23.86], [0.03, 0.09, 23.86], [4.89, 10.74, 23.82], [4.91, 5.43, 23.84], [9.73, 5.37, 23.82], [6.08, 6.57, 23.96], [1.2, 4.27, 23.88], [3.68, 9.62, 23.98], [8.65, 1.26, 24.04], [0.11, 6.35, 25.1], [4.66, 4.44, 25.1], [4.74, 1.04, 25.0], [0.34, 9.89, 25.09], [4.98, 8.07, 25.6], [9.46, 2.94, 25.68], [2.51, 0.14, 25.85], [2.45, 5.35, 25.8], [2.63, 7.88, 26.34], [2.09, 2.68, 26.4], [1.68, 8.71, 39.18], [4.46, 7.76, 39.02], [4.47, 4.84, 39.13], [2.26, 6.0, 38.83], [3.36, 3.98, 37.18], [1.08, 7.7, 36.88], [1.06, 4.82, 37.08], [3.65, 6.66, 36.64], [4.91, 3.23, 35.16], [2.59, 4.91, 34.77], [2.57, 7.8, 34.81], [5.15, 5.97, 34.51], [1.43, 6.68, 33.0], [4.04, 7.7, 32.7], [4.04, 4.79, 32.72], [1.72, 9.36, 32.34], [2.98, 5.93, 30.93], [0.63, 7.63, 30.57], [0.6, 5.14, 30.6], [3.18, 8.55, 30.25], [4.36, 6.58, 28.75], [1.96, 5.14, 28.62], [2.16, 7.88, 27.95], [4.97, 3.96, 28.26], [6.56, 6.01, 39.18], [9.34, 5.06, 39.02], [9.35, 2.14, 39.13], [7.14, 3.3, 38.83], [8.24, 1.29, 37.18], [5.96, 5.01, 36.88], [5.94, 2.12, 37.08], [8.54, 3.96, 36.64], [9.79, 0.53, 35.16], [7.47, 2.22, 34.77], [7.45, 5.11, 34.81], [0.27, 3.27, 34.51], [6.31, 3.98, 33.0], [8.9, 5.0, 32.71], [8.92, 2.14, 32.68], [6.61, 6.68, 32.35], [7.79, 3.25, 30.87], [5.57, 4.95, 30.57], [5.47, 2.49, 30.51], [8.14, 5.97, 30.27], [9.2, 3.94, 28.73], [6.99, 2.18, 28.44], [7.03, 5.18, 28.31], [9.73, 1.22, 28.33], [1.68, 3.31, 39.18], [4.46, 2.36, 39.02], [4.47, 10.23, 39.13], [2.26, 0.6, 38.83], [3.36, 9.38, 37.18], [1.08, 2.31, 36.88], [1.06, 10.22, 37.08], [3.65, 1.26, 36.64], [4.91, 8.62, 35.16], [2.59, 10.31, 34.77], [2.57, 2.41, 34.81], [5.15, 0.57, 34.51], [1.43, 1.28, 33.0], [4.04, 2.31, 32.64], [4.02, 10.19, 32.72], [1.73, 3.97, 32.34], [2.96, 0.53, 30.9], [0.63, 2.25, 30.6], [0.6, 10.53, 30.57], [3.14, 3.19, 30.12], [4.41, 1.18, 28.77], [1.99, 10.27, 28.61], [1.84, 2.76, 28.06], [4.81, 9.36, 28.36], [6.56, 0.62, 39.18], [9.34, 10.45, 39.02], [9.35, 7.54, 39.13], [7.14, 8.69, 38.83], [8.24, 6.68, 37.18], [5.96, 10.4, 36.88], [5.94, 7.52, 37.08], [8.54, 9.35, 36.64], [9.79, 5.92, 35.16], [7.47, 7.61, 34.77], [7.45, 10.5, 34.81], [0.27, 8.66, 34.51], [6.31, 9.37, 33.0], [8.9, 10.4, 32.71], [8.93, 7.52, 32.67], [6.6, 1.31, 32.36], [7.81, 8.66, 30.88], [5.59, 10.36, 30.59], [5.5, 7.85, 30.54], [8.11, 0.59, 30.32], [9.14, 9.33, 28.72], [6.92, 7.63, 28.47], [6.95, 10.53, 28.36], [9.69, 6.79, 28.22]], "largest_force_eV_per_A": 0.163}, "notes_on_the_results": {"warnings": ["Sr₃SiO₅'s bare levels, and so the dipole, are those of its partly filled plane, and may be far from a real surface's. So may the line-up, where the crystals hardly bond."]}, "run_times": ["structure search with the learned potential PET-MAD and D3 (240 atoms): 680 s on 16 vCPUs (AMD EPYC).", "r²SCAN+rVV10 potentials and edges of a bulk crystal in our DFT code (36 atoms): 10 s on 16 vCPUs (AMD EPYC).", "HSE06 band edges of a bulk crystal in our DFT code (36 atoms): 8 s on 60 vCPUs (AMD EPYC).", "r²SCAN+rVV10 relaxation of a slab in our DFT code, 5 runs (96 to 240 atoms): 118 to 2,835 s each on 16 vCPUs (AMD EPYC, Intel Xeon).", "r²SCAN+rVV10 single point of a slab in our DFT code, 2 runs (240 atoms): 402 to 542 s each on 60 vCPUs (AMD EPYC, Intel Xeon).", "r²SCAN+rVV10 single point of a slab in our DFT code, 3 runs (96 to 144 atoms): 170 to 345 s each on 16 vCPUs (AMD EPYC, Intel Xeon)."]}